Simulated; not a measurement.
{"material": "P4/nmm LaOF(100) on P2/c ZnWO₄(110)", "family": "junctions of semiconductors and insulators", "design": {"substrate": "ZnWO4", "film": "LaOF", "fit": 1}, "method": "One abrupt interface between two stoichiometric slabs in vacuum, at 0 K, with the film strained to the substrate. Indices are on the axes of each space group's standard setting. Each crystal was relaxed beforehand in r²SCAN+rVV10 in VASP. The learned potential PET-MAD ranked its faces and endings, and with D3 chose the arrangement, and but for magnetic metals and some other magnets set the film's thinning and inner displacements and each slab's far face, which DFT holds as they are. r²SCAN+rVV10 in our DFT code (PAW, 480 eV, dipole correction) relaxed up to 6 Å on each side of the interface, and the same atoms of each slab alone, for up to three pairs of endings. The values are those of the pair with the highest work of separation less the cost of its two cuts, which is the potential's less what the bare slabs gain in DFT. Band edges are those of the unstrained bulk crystals in HSE06, plus any spin–orbit shift from r²SCAN in VASP, lined up by the atoms' potentials in each slab's middle, and followed to the interface along any field there.", "check_against_measurements": {"summary": "The valence offsets were compared with published measurements on 103 pairs, whatever face was measured, and the conduction offsets on 40, many of them derived from measured gaps. They were 0.91 and 0.93 eV off (root mean square). Half of the valence offsets were within 0.38 eV, but 19 missed by over 1 eV, and the worst by 3.9 eV. Sorted afterwards, those with a face that is said to be made neutral by a partly filled plane, or with a warning of a field, did no better than predicting no change, and those with a gap of over 6 eV were about 1.2 eV off. The work and the dipole are unchecked. About a fifth of the library was added after this comparison: most of its magnets, ordered alloys and semimetals, every crystal of over 24 atoms, and those with Pr, Nd or a noble gas.", "properties": {"valence offset": {"bar": "missed, with a mean error in a change of 0.92 eV, against a bar of 0.35 and 1.76 for predicting no change", "least_change_taken_as_resolved": "0.95 eV"}, "conduction offset": {"bar": "missed, with a mean error in a change of 0.70 eV, against a bar of 0.35 and 1.42 for predicting no change", "least_change_taken_as_resolved": "0.95 eV"}}}, "warnings": ["Nothing tests how far the two crystals would react in time, or whether this interface could be grown. Other faces, endings or oxygen contents can give very different values."], "substrate": {"formula": "ZnWO4", "space_group": "P2/c", "lattice_lengths_A": [4.661, 5.689, 4.908], "face": "(110)", "cells_in_the_ending": 1, "outer_planes_before_relaxing": "ZnWO₂, O₂ at 0.8 Å, O₂ at 2.0 Å, ZnWO₂ at 2.7 Å", "on_the_relaxed_bare_face": "each element's outermost atom lies at a depth of 0.0 Å for O, 1.0 Å for W and 1.1 Å for Zn", "hse06_gap_eV": 4.35, "r2scan_rvv10_gap_without_spin_orbit_coupling_eV": 3.26, "spin_orbit_coupling_included": true, "bare_ionisation_energy_eV": 9.32, "bare_electron_affinity_eV": 4.97}, "film": {"formula": "LaOF", "space_group": "P4/nmm", "lattice_lengths_A": [4.059, 4.059, 5.797], "face": "(100)", "cells_in_the_ending": 1, "outer_planes_before_relaxing": "LaOF, LaOF at 2.0 Å", "on_the_relaxed_bare_face": "each element's outermost atom lies at a depth of 0.0 Å for O, 0.1 Å for F and 0.1 Å for La", "note": "The lattice lengths are the unstrained crystal's, and the bare levels the strained film's.", "hse06_gap_eV": 6.39, "r2scan_rvv10_gap_without_spin_orbit_coupling_eV": 5.02, "spin_orbit_coupling_included": true, "bare_ionisation_energy_eV": 5.87, "bare_electron_affinity_eV": -0.52}, "fit": "3 cells of LaOF(100) on 2 of ZnWO₄(110), with [01-1] along [1-10], in 72.2 Å² and 201 atoms; the film is strained by +3.9% and −1.6% in the plane and −0.8% along its normal", "values": {"valence_offset_eV": 1.06, "conduction_offset_eV": 3.11, "work_of_separation_J_per_m2": 0.84, "shortest_distance_across_A": 1.9, "interface_dipole_eV": -2.38, "alignment": "staggered (type II), with the lower conduction edge in ZnWO₄ and the higher valence edge in LaOF"}, "standard_errors": {}, "definitions": {"valence_offset_eV": "The film's valence edge less the substrate's.", "conduction_offset_eV": "The film's conduction edge less the substrate's.", "work_of_separation_J_per_m2": "The energy to part the interface into two relaxed slabs, with the film still strained.", "shortest_distance_across_A": "The shortest distance between an atom of the substrate and one of the film.", "interface_dipole_eV": "How far joining raises the film's levels against the substrate's, from where a common vacuum level puts them."}, "search": ["the learned potential PET-MAD, with D3's dispersion, relaxed 32 placings of 2 pairs of endings, and has a work of separation of 0.89 J/m² for this one", "ZnWO₄ ends, before relaxing and in one cell of its face, in ZnWO₂, O₂ at 0.8 Å, O₂ at 2.0 Å, ZnWO₂ at 2.7 Å", "LaOF ends, before relaxing and in one cell of its face, in LaOF, LaOF at 2.0 Å"], "other_endings": ["in the same DFT with ZnWO₄ ending in O, O at 1.1 Å, ZnWO₂ at 1.8 Å, ZnWO₂ at 2.8 Å (the cut goes through a plane of O₂, and leaves it partly filled, with O), which ranks 0.50 J/m² behind: valence offset +3.17 eV, conduction offset +5.21 eV, dipole −0.51 eV and work of separation 0.29 J/m², with a bare ionisation energy of 9.55 eV for ZnWO₄ and La–O nearest across (its joined cell's furthest atom, of Zn, moved 0.33 Å)"], "bonding": "shortest distance across 1.90 Å (O–W, the film's atom first); contacts within 1.17 times their covalent radii and 0.7 Å of both atoms' shortest: O–W 1.4 per nm² at 1.90 Å, La–O 5.5 per nm² at 2.42–3.07 Å", "structure": {"cell_A": [[-0.039, 7.354, 0.0], [-9.817, 0.0, 0.0], [0.0, 0.0, 50.4]], "symbols": "O O Zn W O O O O W Zn O O O O Zn W O O O O W Zn O O O O Zn W O O O O W Zn O O O O Zn W O O O O W Zn O O O O Zn W O O O O W Zn O O O O Zn W O O O O W Zn O O O O Zn W O O O O W Zn O O O O Zn W O O O O W Zn O O O O Zn W O O O O W Zn O O O O Zn W O O O O W Zn O O La O F La O F La O F La O F La O F La O F La O F La O F La O F La O F La O F La O F La O F La O F La O F La O F La O F La O F La O F La O F La O F La O F La O F La O F La O F La O F La O F", "substrate_atoms": 120, "positions_from_the_learned_potential_A": [[-0.68, 4.65, 7.33], [-1.28, 1.73, 7.1], [-0.85, 6.29, 8.2], [-1.31, 3.13, 8.11], [-2.98, 3.53, 8.5], [-4.29, 0.1, 8.61], [-0.47, 2.74, 9.68], [-2.08, 6.39, 9.72], [-3.59, 0.03, 10.24], [-3.68, 3.64, 10.32], [-2.85, 1.62, 10.5], [-4.58, 5.46, 10.47], [-0.24, 0.31, 11.31], [-1.95, 4.18, 11.37], [-1.16, 2.11, 11.54], [-1.18, 5.77, 11.6], [-2.74, 6.74, 12.07], [-4.37, 3.07, 12.25], [-0.43, 5.67, 13.21], [-2.07, 1.99, 13.36], [-3.62, 2.97, 13.87], [-3.64, 6.63, 13.89], [-2.88, 4.59, 14.09], [-4.52, 1.06, 14.12], [-0.27, 3.28, 14.93], [-1.95, 7.1, 14.97], [-1.19, 5.06, 15.17], [-1.17, 1.37, 15.19], [-2.72, 2.35, 15.69], [-4.4, 6.03, 15.85], [-0.43, 1.26, 16.82], [-2.11, 4.94, 16.97], [-3.66, 5.93, 17.48], [-3.64, 2.23, 17.49], [-2.88, 0.19, 17.7], [-4.56, 4.02, 17.73], [-0.31, 6.23, 18.54], [-1.95, 2.7, 18.57], [-1.19, 0.66, 18.78], [-1.21, 4.32, 18.79], [-2.76, 5.3, 19.3], [-4.4, 1.63, 19.45], [-0.48, 4.22, 20.43], [-2.1, 0.55, 20.57], [-3.68, 1.52, 21.08], [-3.7, 5.2, 21.08], [-2.95, 3.14, 21.35], [-4.62, 6.96, 21.43], [-0.25, 1.88, 22.26], [-2.03, 5.61, 22.18], [-1.27, 3.64, 22.4], [-1.27, 7.21, 22.34], [-2.73, 0.9, 22.86], [-4.45, 4.49, 23.3], [-0.58, 7.21, 23.99], [-1.84, 3.9, 24.44], [-3.52, 4.32, 24.84], [-3.69, 0.55, 24.52], [-3.24, 6.13, 25.07], [-4.02, 2.37, 25.04], [-5.59, 4.65, 7.33], [-6.19, 1.73, 7.1], [-5.75, 6.29, 8.2], [-6.21, 3.13, 8.11], [-7.89, 3.53, 8.5], [-9.2, 0.1, 8.61], [-5.38, 2.74, 9.68], [-6.98, 6.39, 9.72], [-8.5, 0.03, 10.24], [-8.59, 3.64, 10.32], [-7.76, 1.62, 10.5], [-9.49, 5.46, 10.47], [-5.14, 0.31, 11.31], [-6.86, 4.18, 11.37], [-6.06, 2.11, 11.54], [-6.09, 5.77, 11.6], [-7.64, 6.74, 12.07], [-9.28, 3.07, 12.25], [-5.34, 5.67, 13.21], [-6.98, 1.99, 13.36], [-8.53, 2.97, 13.87], [-8.55, 6.63, 13.89], [-7.79, 4.59, 14.09], [-9.43, 1.06, 14.12], [-5.17, 3.28, 14.93], [-6.86, 7.1, 14.97], [-6.1, 5.06, 15.17], [-6.08, 1.37, 15.19], [-7.63, 2.35, 15.69], [-9.31, 6.03, 15.85], [-5.34, 1.26, 16.82], [-7.02, 4.94, 16.97], [-8.57, 5.93, 17.48], [-8.55, 2.23, 17.49], [-7.79, 0.19, 17.7], [-9.47, 4.02, 17.73], [-5.21, 6.23, 18.54], [-6.86, 2.7, 18.57], [-6.1, 0.66, 18.78], [-6.12, 4.32, 18.79], [-7.67, 5.3, 19.3], [-9.31, 1.63, 19.45], [-5.36, 4.25, 20.44], [-7.03, 0.55, 20.59], [-8.54, 1.55, 21.05], [-8.59, 5.19, 21.06], [-7.79, 3.14, 21.26], [-9.54, 6.99, 21.31], [-5.22, 1.82, 22.14], [-6.95, 5.68, 22.25], [-5.98, 3.67, 22.32], [-6.2, 7.3, 22.48], [-7.73, 0.94, 22.93], [-9.33, 4.54, 22.95], [-5.59, 7.25, 24.12], [-6.84, 3.5, 24.08], [-8.39, 4.22, 24.44], [-9.22, 1.37, 24.18], [-8.18, 5.76, 25.26], [-9.26, 2.9, 25.33], [-7.83, 6.95, 43.21], [-0.32, 6.66, 43.3], [-8.54, 4.37, 43.25], [-7.64, 2.91, 41.41], [-8.52, 0.64, 41.33], [-6.95, 5.57, 41.31], [-7.86, 7.0, 39.26], [-0.42, 6.8, 39.3], [-8.55, 4.37, 39.3], [-7.66, 2.95, 37.28], [-8.56, 0.69, 37.28], [-6.97, 5.58, 37.28], [-7.88, 6.99, 35.26], [-0.42, 6.79, 35.27], [-8.56, 4.37, 35.26], [-7.66, 2.95, 33.25], [-8.56, 0.69, 33.25], [-6.97, 5.58, 33.25], [-7.88, 6.99, 31.25], [-0.46, 6.78, 31.22], [-8.55, 4.37, 31.28], [-7.64, 2.91, 29.19], [-8.58, 0.7, 29.31], [-6.92, 5.62, 29.32], [-7.82, 6.98, 27.36], [-0.35, 6.72, 27.32], [-8.56, 4.49, 27.59], [-4.53, 2.05, 43.21], [-6.84, 1.76, 43.3], [-5.28, 6.82, 43.25], [-4.38, 5.36, 41.41], [-5.27, 3.1, 41.33], [-3.66, 0.67, 41.31], [-4.57, 2.1, 39.26], [-6.94, 1.9, 39.3], [-5.29, 6.82, 39.3], [-4.4, 5.4, 37.28], [-5.3, 3.14, 37.28], [-3.68, 0.67, 37.28], [-4.58, 2.09, 35.26], [-6.94, 1.89, 35.27], [-5.3, 6.82, 35.26], [-4.4, 5.4, 33.25], [-5.3, 3.14, 33.25], [-3.68, 0.67, 33.25], [-4.55, 2.11, 31.24], [-6.9, 1.89, 31.26], [-5.29, 6.79, 31.25], [-4.41, 5.4, 29.16], [-5.22, 3.19, 29.19], [-3.68, 0.61, 29.31], [-4.62, 1.94, 27.27], [-6.9, 1.77, 27.32], [-5.31, 6.84, 27.38], [-1.27, 4.5, 43.21], [-3.58, 4.21, 43.3], [-1.98, 1.92, 43.25], [-1.08, 0.46, 41.41], [-2.01, 5.55, 41.33], [-0.4, 3.12, 41.31], [-1.31, 4.55, 39.26], [-3.68, 4.35, 39.3], [-1.99, 1.91, 39.3], [-1.1, 0.5, 37.28], [-2.04, 5.59, 37.28], [-0.42, 3.12, 37.28], [-1.32, 4.54, 35.26], [-3.68, 4.34, 35.27], [-2.0, 1.92, 35.26], [-1.1, 0.5, 33.25], [-2.04, 5.59, 33.25], [-0.42, 3.12, 33.25], [-1.32, 4.54, 31.22], [-3.68, 4.37, 31.24], [-1.99, 1.93, 31.26], [-1.11, 0.51, 29.13], [-2.09, 5.48, 29.11], [-0.36, 3.17, 29.27], [-1.12, 4.58, 27.23], [-3.77, 4.27, 26.75], [-2.1, 2.15, 27.56]], "relaxed_positions_A": [[-0.68, 4.65, 7.33], [-1.28, 1.73, 7.1], [-0.85, 6.29, 8.2], [-1.31, 3.13, 8.11], [-2.98, 3.53, 8.5], [-4.29, 0.1, 8.61], [-0.47, 2.74, 9.68], [-2.08, 6.39, 9.72], [-3.59, 0.03, 10.24], [-3.68, 3.64, 10.32], [-2.85, 1.62, 10.5], [-4.58, 5.46, 10.47], [-0.24, 0.31, 11.31], [-1.95, 4.18, 11.37], [-1.16, 2.11, 11.54], [-1.18, 5.77, 11.6], [-2.74, 6.74, 12.07], [-4.37, 3.07, 12.25], [-0.43, 5.67, 13.21], [-2.07, 1.99, 13.36], [-3.62, 2.97, 13.87], [-3.64, 6.63, 13.89], [-2.88, 4.59, 14.09], [-4.52, 1.06, 14.12], [-0.27, 3.28, 14.93], [-1.95, 7.1, 14.97], [-1.19, 5.06, 15.17], [-1.17, 1.37, 15.19], [-2.72, 2.35, 15.69], [-4.4, 6.03, 15.85], [-0.43, 1.26, 16.82], [-2.11, 4.94, 16.97], [-3.66, 5.93, 17.48], [-3.64, 2.23, 17.49], [-2.88, 0.19, 17.7], [-4.56, 4.02, 17.73], [-0.31, 6.23, 18.54], [-1.95, 2.7, 18.57], [-1.19, 0.66, 18.78], [-1.21, 4.32, 18.79], [-2.76, 5.3, 19.3], [-4.4, 1.63, 19.45], [-0.46, 4.21, 20.41], [-2.09, 0.54, 20.56], [-3.66, 1.51, 21.08], [-3.69, 5.17, 21.16], [-2.91, 3.12, 21.33], [-4.6, 6.95, 21.41], [-0.22, 1.87, 22.26], [-1.99, 5.6, 22.18], [-1.25, 3.62, 22.44], [-1.25, 7.2, 22.35], [-2.71, 0.9, 22.85], [-4.41, 4.48, 23.21], [-0.55, 7.2, 23.99], [-1.82, 3.87, 24.42], [-3.52, 4.29, 24.81], [-3.67, 0.55, 24.52], [-3.24, 6.11, 24.98], [-4.03, 2.37, 24.99], [-5.59, 4.65, 7.33], [-6.19, 1.73, 7.1], [-5.75, 6.29, 8.2], [-6.21, 3.13, 8.11], [-7.89, 3.53, 8.5], [-9.2, 0.1, 8.61], [-5.38, 2.74, 9.68], [-6.98, 6.39, 9.72], [-8.5, 0.03, 10.24], [-8.59, 3.64, 10.32], [-7.76, 1.62, 10.5], [-9.49, 5.46, 10.47], [-5.14, 0.31, 11.31], [-6.86, 4.18, 11.37], [-6.06, 2.11, 11.54], [-6.09, 5.77, 11.6], [-7.64, 6.74, 12.07], [-9.28, 3.07, 12.25], [-5.34, 5.67, 13.21], [-6.98, 1.99, 13.36], [-8.53, 2.97, 13.87], [-8.55, 6.63, 13.89], [-7.79, 4.59, 14.09], [-9.43, 1.06, 14.12], [-5.17, 3.28, 14.93], [-6.86, 7.1, 14.97], [-6.1, 5.06, 15.17], [-6.08, 1.37, 15.19], [-7.63, 2.35, 15.69], [-9.31, 6.03, 15.85], [-5.34, 1.26, 16.82], [-7.02, 4.94, 16.97], [-8.57, 5.93, 17.48], [-8.55, 2.23, 17.49], [-7.79, 0.19, 17.7], [-9.47, 4.02, 17.73], [-5.21, 6.23, 18.54], [-6.86, 2.7, 18.57], [-6.1, 0.66, 18.78], [-6.12, 4.32, 18.79], [-7.67, 5.3, 19.3], [-9.31, 1.63, 19.45], [-5.36, 4.23, 20.42], [-7.02, 0.55, 20.58], [-8.53, 1.55, 21.05], [-8.57, 5.18, 21.08], [-7.77, 3.14, 21.26], [-9.52, 6.98, 21.31], [-5.2, 1.8, 22.14], [-6.92, 5.67, 22.23], [-5.97, 3.64, 22.34], [-6.18, 7.28, 22.47], [-7.71, 0.94, 22.92], [-9.3, 4.53, 22.95], [-5.58, 7.22, 24.11], [-6.82, 3.52, 24.11], [-8.38, 4.24, 24.45], [-9.14, 1.32, 24.23], [-8.18, 5.79, 25.23], [-9.25, 2.89, 25.32], [-7.83, 6.96, 43.22], [-0.33, 6.67, 43.31], [-8.55, 4.38, 43.26], [-7.65, 2.92, 41.43], [-8.53, 0.66, 41.34], [-6.96, 5.58, 41.32], [-7.87, 7.01, 39.27], [-0.42, 6.81, 39.31], [-8.56, 4.38, 39.31], [-7.67, 2.96, 37.29], [-8.57, 0.7, 37.29], [-6.98, 5.59, 37.29], [-7.88, 7.0, 35.28], [-0.43, 6.81, 35.28], [-8.57, 4.38, 35.28], [-7.67, 2.96, 33.26], [-8.57, 0.7, 33.27], [-6.98, 5.59, 33.26], [-7.88, 7.0, 31.28], [-0.46, 6.78, 31.23], [-8.55, 4.37, 31.28], [-7.65, 2.91, 29.2], [-8.58, 0.71, 29.3], [-6.94, 5.62, 29.33], [-7.81, 6.96, 27.4], [-0.33, 6.69, 27.33], [-8.53, 4.45, 27.53], [-4.53, 2.06, 43.22], [-6.85, 1.77, 43.31], [-5.29, 6.84, 43.26], [-4.39, 5.37, 41.43], [-5.27, 3.11, 41.34], [-3.66, 0.68, 41.32], [-4.57, 2.11, 39.27], [-6.94, 1.91, 39.31], [-5.3, 6.83, 39.31], [-4.41, 5.41, 37.29], [-5.31, 3.15, 37.29], [-3.68, 0.68, 37.29], [-4.58, 2.1, 35.28], [-6.95, 1.9, 35.28], [-5.31, 6.83, 35.28], [-4.41, 5.41, 33.26], [-5.31, 3.15, 33.27], [-3.68, 0.68, 33.26], [-4.55, 2.12, 31.27], [-6.89, 1.89, 31.26], [-5.29, 6.79, 31.24], [-4.42, 5.41, 29.21], [-5.22, 3.19, 29.17], [-3.69, 0.63, 29.31], [-4.62, 1.94, 27.3], [-6.89, 1.75, 27.3], [-5.28, 6.85, 27.38], [-1.27, 4.51, 43.22], [-3.59, 4.22, 43.31], [-1.99, 1.93, 43.26], [-1.09, 0.47, 41.43], [-2.01, 5.56, 41.34], [-0.4, 3.13, 41.32], [-1.31, 4.56, 39.27], [-3.68, 4.36, 39.31], [-2.0, 1.93, 39.31], [-1.11, 0.51, 37.29], [-2.05, 5.61, 37.29], [-0.42, 3.14, 37.29], [-1.33, 4.55, 35.28], [-3.69, 4.36, 35.28], [-2.01, 1.93, 35.28], [-1.11, 0.51, 33.26], [-2.05, 5.61, 33.27], [-0.42, 3.14, 33.26], [-1.31, 4.55, 31.25], [-3.68, 4.37, 31.24], [-1.99, 1.94, 31.26], [-1.12, 0.5, 29.15], [-2.1, 5.49, 29.12], [-0.36, 3.18, 29.27], [-1.11, 4.57, 27.27], [-3.76, 4.27, 26.69], [-2.11, 2.14, 27.55]], "largest_force_eV_per_A": 0.069}, "run_times": ["structure search with the learned potential PET-MAD and D3 (201 atoms): 428 s on 16 vCPUs (AMD EPYC).", "r²SCAN+rVV10 potentials and edges of a bulk crystal in our DFT code, 2 runs (6 to 12 atoms): 4 to 11 s each on 16 vCPUs (AMD EPYC, Intel Xeon).", "HSE06 band edges of a bulk crystal in our DFT code, 2 runs (6 to 12 atoms): 8 to 9 s each on 16 vCPUs (AMD EPYC).", "r²SCAN+rVV10 relaxation of a slab in our DFT code, 5 runs (81 to 201 atoms): 61 to 739 s each on 16 vCPUs (AMD EPYC, Intel Xeon).", "r²SCAN+rVV10 single point of a slab in our DFT code, 5 runs (81 to 201 atoms): 68 to 675 s each on 16 vCPUs (AMD EPYC, Intel Xeon)."]}